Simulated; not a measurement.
{"material": "Fm-3m Pt(100) on I-42d CdSiAs₂(110)", "family": "metals on semiconductors and insulators", "design": {"substrate": "CdSiAs2", "film": "Pt", "fit": 1}, "method": "One abrupt interface between two stoichiometric slabs in vacuum, at 0 K, with the film strained to the substrate. Indices are on the axes of each space group's standard setting. Each crystal was relaxed beforehand in r²SCAN+rVV10 in VASP. The learned potential PET-MAD ranked its faces and endings, and with D3 chose the arrangement, and but for magnetic metals and some other magnets set the film's thinning and inner displacements and each slab's far face, which DFT holds as they are. r²SCAN+rVV10 in our DFT code (PAW, 480 eV, dipole correction) relaxed up to 6 Å on each side of the interface, and the same atoms of each slab alone, for up to three pairs of endings. The values are those of the pair with the highest work of separation less the cost of its two cuts, which is the potential's less what the bare slabs gain in DFT. Band edges are those of the unstrained bulk crystals in HSE06, plus any spin–orbit shift from r²SCAN in VASP, lined up by the atoms' potentials in each slab's middle, and followed to the interface along any field there.", "check_against_measurements": {"summary": "The barriers were compared with published measurements on 249 pairs, whatever face was measured and with a pair's two barriers related by its measured gap, and were 0.45 eV off for electrons and 0.53 for holes (root mean square), with the largest misses on wide gaps. Their differences between two substrates under one metal beat predicting none, though for electrons only narrowly without the gaps of over 5 eV, but those between two metals on one substrate didn't: they were 0.44 eV off against 0.38, though 70% of those measured at 0.2 eV or more had the right sign. The works were compared with those of 62 pairs, mostly from liquid drops on ceramics or glass and then raised by 28% (the median by which the solid metals' calculated surface energies exceed their liquids' measured surface tensions), and were 0.76 J/m² too high on average, most of all on nitrides, SiC and diamond, and their differences were worse than predicting none (1.04 against 0.54 J/m²). The dipole is unchecked. Where two metals' barriers were calculated to differ by 0.65 eV or more, the measured difference was typically a third of that, so a ranking of metals is the calculation's, and may not hold in real contacts. The 25 electron barriers that were calculated at 0.6 eV or less, with 1.5 eV or more for holes, were 0.5 eV too low on average. About a fifth of the library was added after this comparison: most of its magnets, ordered alloys and semimetals, every crystal of over 24 atoms, and those with Pr, Nd or a noble gas. Eleven electron barriers with those metals, seven of them Cr's, were then 0.77 eV off, or 0.43 without Cr on BN, which was 2.2 eV too low. Three more were stopped unfinished.", "properties": {"electron barrier": {"bar": "missed, with an error in a change of substrate of 0.63 eV, against a bar of 0.40 and 1.31 for predicting no change", "least_change_taken_as_resolved": "0.65 eV"}, "hole barrier": {"bar": "missed, with an error in a change of substrate of 0.80 eV, against a bar of 0.40 and 1.71 for predicting no change", "least_change_taken_as_resolved": "0.8 eV"}}, "failed": {"a barrier's change between two metals on one substrate": "an error of 0.44 eV, against a bar of 0.40 and 0.38 for predicting no change", "work of separation": "an error in a change of 1.04 J/m², against a bar of 0.45 and 0.54 for predicting no change"}}, "known_limit": "Against measurements of liquid metals on crystals with a gap, this method's works of separation did worse than predicting no change. They are those of ideal, clean faces, and can be many times the measured ones, above all on diamond, SiC and nitrides. Our DFT code often warns that a k-mesh, which is shifted off Γ, lacks the crystal's symmetry. For 107 bulk crystals with that warning, the HSE06 gaps were within 0.1 eV of VASP's. Its effect on the slabs is untested.", "warnings": ["Nothing tests how far the two crystals would react in time, or whether this interface could be grown. Other faces, endings or oxygen contents can give very different values."], "caution": "Some of these results are doubtful; see the notes after them.", "substrate": {"formula": "CdSiAs2", "space_group": "I-42d", "lattice_lengths_A": [5.9, 5.9, 10.918], "face": "(110)", "cells_in_the_ending": 1, "outer_planes_before_relaxing": "CdSiAs, As at 0.3 Å, CdSiAs at 2.2 Å, As at 2.4 Å", "on_the_relaxed_bare_face": "each element's outermost atom lies at a depth of 0.0 Å for As, 0.9 Å for Cd and 1.0 Å for Si", "hse06_gap_eV": 1.45, "r2scan_rvv10_gap_without_spin_orbit_coupling_eV": 1.13, "spin_orbit_coupling_included": true, "bare_ionisation_energy_eV": 5.32, "bare_electron_affinity_eV": 3.87}, "film": {"formula": "Pt", "space_group": "Fm-3m", "lattice_lengths_A": [3.935, 3.935, 3.935], "face": "(100)", "cells_in_the_ending": 1, "outer_planes_before_relaxing": "Pt, Pt at 2.0 Å", "note": "The lattice lengths are the unstrained crystal's, and the bare levels the strained film's.", "bare_work_function_eV": 5.85}, "fit": "12 cells of Pt(100) on 2 of CdSiAs₂(110), with [011] along [1-10], in 91.1 Å² and 160 atoms; the film is strained by −0.1% and −1.9% in the plane and +1.6% along its normal", "values": {"electron_barrier_eV": 0.4, "hole_barrier_eV": 1.06, "work_of_separation_J_per_m2": 3.46, "shortest_distance_across_A": 2.3, "interface_dipole_eV": 1.58}, "standard_errors": {}, "definitions": {"electron_barrier_eV": "The substrate's conduction edge less the Fermi level.", "hole_barrier_eV": "The Fermi level less the substrate's valence edge.", "work_of_separation_J_per_m2": "The energy to part the interface into two relaxed slabs, with the film still strained.", "shortest_distance_across_A": "The shortest distance between an atom of the substrate and one of the film.", "interface_dipole_eV": "How far joining raises the film's levels against the substrate's, from where a common vacuum level puts them."}, "search": ["the learned potential PET-MAD, with D3's dispersion, relaxed 32 placings, and has a work of separation of 3.41 J/m² for this one", "CdSiAs₂ ends, before relaxing and in one cell of its face, in CdSiAs, As at 0.3 Å, CdSiAs at 2.2 Å, As at 2.4 Å"], "other_endings": [], "bonding": "shortest distance across 2.30 Å (Pt–Si, the film's atom first); contacts within 1.17 times their covalent radii and 0.7 Å of both atoms' shortest: Pt–Si 8.8 per nm² at 2.30–2.49 Å, Pt–As 15.4 per nm² at 2.38–2.60 Å, Pt–Cd 7.7 per nm² at 2.62–2.96 Å", "structure": {"cell_A": [[5.066, 6.629, 0.0], [-8.675, 6.629, 0.0], [0.0, 0.0, 48.0]], "symbols": "As Cd Si As As Cd Si As As Cd Si As As Cd Si As As Cd Si As As Cd Si As As Cd Si As As Cd Si As As Cd Si As As Cd Si As As Cd Si As As Cd Si As As Cd Si As As Cd Si As As Cd Si As As Cd Si As As Cd Si As As Cd Si As As Cd Si As As Cd Si As As Cd Si As As Cd Si As Pt Pt Pt Pt Pt Pt Pt Pt Pt Pt Pt Pt Pt Pt Pt Pt Pt Pt Pt Pt Pt Pt Pt Pt Pt Pt Pt Pt Pt Pt Pt Pt Pt Pt Pt Pt Pt Pt Pt Pt Pt Pt Pt Pt Pt Pt Pt Pt Pt Pt Pt Pt Pt Pt Pt Pt Pt Pt Pt Pt Pt Pt Pt Pt Pt Pt Pt Pt Pt Pt Pt Pt", "substrate_atoms": 88, "positions_from_the_learned_potential_A": [[2.68, 6.02, 7.38], [2.22, 3.59, 8.28], [4.56, 6.77, 8.34], [-0.19, 2.44, 7.88], [-0.79, 5.72, 9.77], [1.73, 6.61, 9.85], [-2.74, 9.98, 9.92], [-4.97, 9.23, 10.18], [0.25, 2.64, 11.87], [-8.66, 6.65, 12.06], [2.5, 3.31, 12.07], [2.62, 5.67, 12.2], [-5.16, 8.98, 13.97], [-0.9, 3.31, 14.13], [-5.24, 6.63, 14.13], [-0.62, 5.93, 14.3], [2.82, 5.93, 16.05], [2.53, 3.31, 16.22], [-8.68, 6.63, 16.22], [0.08, 2.35, 16.39], [-0.82, 5.67, 18.14], [-5.24, 6.63, 18.31], [-0.9, 3.31, 18.31], [-4.96, 9.25, 18.47], [0.28, 2.62, 20.22], [5.07, 6.63, 20.39], [2.53, 3.31, 20.39], [2.61, 5.67, 20.56], [-5.16, 8.98, 22.31], [-0.9, 3.31, 22.48], [-5.24, 6.63, 22.48], [-0.62, 5.93, 22.65], [2.81, 5.93, 24.42], [-6.14, 9.93, 24.6], [5.04, 6.63, 24.5], [0.1, 2.34, 24.72], [-0.67, 5.65, 26.28], [1.75, 6.84, 26.65], [-0.93, 3.29, 26.6], [-5.1, 9.16, 26.98], [0.45, 3.64, 28.54], [-8.19, 6.9, 28.48], [-5.58, 9.19, 29.31], [2.48, 6.35, 29.2], [-4.19, 6.02, 7.38], [-4.65, 3.59, 8.28], [-2.31, 6.77, 8.34], [-1.99, 9.07, 7.88], [-2.6, 12.35, 9.77], [-5.14, 6.61, 9.85], [-0.94, 3.35, 9.92], [-3.17, 2.6, 10.18], [-1.56, 9.27, 11.87], [-1.79, 6.65, 12.06], [0.7, 9.94, 12.07], [-4.25, 5.67, 12.2], [1.71, 8.98, 13.97], [-2.71, 9.94, 14.13], [1.63, 6.63, 14.13], [-7.49, 5.93, 14.3], [-4.05, 5.93, 16.05], [0.73, 9.94, 16.22], [-1.8, 6.63, 16.22], [-1.72, 8.98, 16.39], [-2.63, 12.3, 18.14], [1.63, 6.63, 18.31], [-2.71, 9.94, 18.31], [-3.15, 2.62, 18.47], [-1.52, 9.25, 20.22], [-1.8, 6.63, 20.39], [0.73, 9.94, 20.39], [-4.26, 5.67, 20.56], [1.71, 8.98, 22.31], [-2.71, 9.94, 22.48], [1.63, 6.63, 22.48], [-7.49, 5.93, 22.65], [-4.0, 5.9, 24.34], [0.68, 9.93, 24.57], [-1.8, 6.69, 24.53], [-1.78, 9.03, 24.84], [-2.66, 12.22, 26.36], [-5.21, 6.55, 26.52], [-2.87, 9.87, 26.78], [-3.19, 2.87, 26.95], [-2.0, 9.54, 29.1], [-1.46, 6.23, 28.6], [-3.02, 3.41, 29.26], [-5.17, 5.54, 29.05], [-4.02, 11.35, 40.62], [2.73, 4.45, 38.67], [-4.02, 11.35, 36.68], [2.72, 4.43, 34.72], [-3.98, 11.36, 32.75], [2.71, 4.43, 30.68], [-1.85, 9.7, 40.62], [-3.78, 9.42, 38.67], [-1.85, 9.7, 36.68], [-3.78, 9.42, 34.71], [-1.82, 9.73, 32.72], [-3.77, 9.47, 30.72], [0.32, 8.04, 40.62], [-1.61, 7.76, 38.67], [0.32, 8.04, 36.68], [-1.61, 7.75, 34.7], [0.3, 8.06, 32.72], [-1.61, 7.75, 30.73], [2.49, 6.38, 40.62], [0.56, 6.1, 38.67], [2.49, 6.38, 36.68], [0.54, 6.09, 34.7], [2.46, 6.35, 32.78], [0.53, 6.1, 30.66], [-7.4, 6.93, 40.62], [4.42, 6.66, 38.67], [-7.4, 6.93, 36.68], [4.42, 6.67, 34.7], [-7.39, 6.94, 32.65], [4.37, 6.61, 30.78], [-5.23, 5.28, 40.62], [-2.09, 11.63, 38.67], [-5.23, 5.28, 36.68], [-2.07, 11.64, 34.7], [-5.22, 5.27, 32.68], [-2.11, 11.68, 30.46], [-3.06, 3.62, 40.62], [0.08, 9.97, 38.67], [-3.06, 3.62, 36.68], [0.09, 9.97, 34.69], [-3.06, 3.62, 32.64], [0.05, 9.97, 30.44], [-0.89, 1.96, 40.62], [2.25, 8.31, 38.67], [-0.89, 1.96, 36.68], [2.24, 8.33, 34.7], [-0.87, 1.98, 32.67], [2.2, 8.27, 30.72], [-5.71, 9.14, 40.62], [1.04, 2.24, 38.67], [-5.71, 9.14, 36.68], [1.03, 2.24, 34.68], [-5.72, 9.15, 32.7], [1.01, 2.13, 30.38], [-3.54, 7.49, 40.62], [-5.47, 7.21, 38.67], [-3.54, 7.49, 36.68], [-5.46, 7.21, 34.69], [-3.53, 7.46, 32.72], [-5.42, 7.25, 30.68], [-1.37, 5.83, 40.62], [-3.3, 5.55, 38.67], [-1.37, 5.83, 36.68], [-3.3, 5.54, 34.69], [-1.38, 5.79, 32.65], [-3.25, 5.53, 30.52], [0.8, 4.17, 40.62], [-1.13, 3.89, 38.67], [0.8, 4.17, 36.68], [-1.13, 3.89, 34.66], [0.77, 4.13, 32.66], [-1.07, 3.88, 30.44]], "relaxed_positions_A": [[2.68, 6.02, 7.38], [2.22, 3.59, 8.28], [4.56, 6.77, 8.34], [-0.19, 2.44, 7.88], [-0.79, 5.72, 9.77], [1.73, 6.61, 9.85], [-2.74, 9.98, 9.92], [-4.97, 9.23, 10.18], [0.25, 2.64, 11.87], [-8.66, 6.65, 12.06], [2.5, 3.31, 12.07], [2.62, 5.67, 12.2], [-5.16, 8.98, 13.97], [-0.9, 3.31, 14.13], [-5.24, 6.63, 14.13], [-0.62, 5.93, 14.3], [2.82, 5.93, 16.05], [2.53, 3.31, 16.22], [-8.68, 6.63, 16.22], [0.08, 2.35, 16.39], [-0.82, 5.67, 18.14], [-5.24, 6.63, 18.31], [-0.9, 3.31, 18.31], [-4.96, 9.25, 18.47], [0.28, 2.62, 20.22], [5.07, 6.63, 20.39], [2.53, 3.31, 20.39], [2.61, 5.67, 20.56], [-5.16, 8.98, 22.31], [-0.9, 3.31, 22.48], [-5.24, 6.63, 22.48], [-0.62, 5.93, 22.65], [2.8, 5.93, 24.43], [-6.14, 9.93, 24.62], [5.04, 6.62, 24.51], [0.1, 2.32, 24.7], [-0.67, 5.64, 26.27], [1.75, 6.81, 26.71], [-0.96, 3.26, 26.58], [-5.09, 9.18, 27.0], [0.45, 3.6, 28.48], [-8.23, 6.86, 28.47], [-5.56, 9.21, 29.34], [2.42, 6.35, 29.28], [-4.19, 6.02, 7.38], [-4.65, 3.59, 8.28], [-2.31, 6.77, 8.34], [-1.99, 9.07, 7.88], [-2.6, 12.35, 9.77], [-5.14, 6.61, 9.85], [-0.94, 3.35, 9.92], [-3.17, 2.6, 10.18], [-1.56, 9.27, 11.87], [-1.79, 6.65, 12.06], [0.7, 9.94, 12.07], [-4.25, 5.67, 12.2], [1.71, 8.98, 13.97], [-2.71, 9.94, 14.13], [1.63, 6.63, 14.13], [-7.49, 5.93, 14.3], [-4.05, 5.93, 16.05], [0.73, 9.94, 16.22], [-1.8, 6.63, 16.22], [-1.72, 8.98, 16.39], [-2.63, 12.3, 18.14], [1.63, 6.63, 18.31], [-2.71, 9.94, 18.31], [-3.15, 2.62, 18.47], [-1.52, 9.25, 20.22], [-1.8, 6.63, 20.39], [0.73, 9.94, 20.39], [-4.26, 5.67, 20.56], [1.71, 8.98, 22.31], [-2.71, 9.94, 22.48], [1.63, 6.63, 22.48], [-7.49, 5.93, 22.65], [-4.01, 5.89, 24.35], [0.67, 9.92, 24.57], [-1.8, 6.68, 24.53], [-1.79, 9.01, 24.82], [-2.62, 12.22, 26.35], [-5.19, 6.58, 26.55], [-2.85, 9.86, 26.77], [-3.21, 2.84, 26.95], [-2.0, 9.57, 29.13], [-1.41, 6.22, 28.63], [-3.02, 3.41, 29.27], [-5.15, 5.59, 29.09], [-4.02, 11.36, 40.65], [2.72, 4.46, 38.71], [-4.02, 11.36, 36.72], [2.71, 4.44, 34.75], [-3.98, 11.37, 32.79], [2.68, 4.41, 30.74], [-1.85, 9.71, 40.65], [-3.78, 9.43, 38.71], [-1.85, 9.71, 36.72], [-3.77, 9.44, 34.75], [-1.81, 9.76, 32.74], [-3.76, 9.5, 30.76], [0.32, 8.05, 40.65], [-1.61, 7.77, 38.71], [0.32, 8.05, 36.72], [-1.61, 7.77, 34.74], [0.3, 8.08, 32.78], [-1.62, 7.77, 30.75], [2.48, 6.39, 40.65], [0.56, 6.12, 38.71], [2.48, 6.39, 36.72], [0.54, 6.1, 34.74], [2.46, 6.36, 32.81], [0.5, 6.11, 30.76], [-7.4, 6.94, 40.65], [4.41, 6.67, 38.71], [-7.4, 6.94, 36.72], [4.42, 6.68, 34.74], [-7.4, 6.95, 32.65], [4.35, 6.62, 30.81], [-5.23, 5.29, 40.65], [-2.09, 11.64, 38.71], [-5.23, 5.29, 36.72], [-2.07, 11.66, 34.74], [-5.22, 5.28, 32.71], [-2.1, 11.71, 30.45], [-3.06, 3.63, 40.65], [0.08, 9.98, 38.71], [-3.06, 3.63, 36.72], [0.09, 9.99, 34.74], [-3.06, 3.63, 32.66], [0.04, 10.0, 30.45], [-0.89, 1.97, 40.65], [2.24, 8.32, 38.71], [-0.89, 1.97, 36.72], [2.25, 8.33, 34.74], [-0.87, 2.0, 32.71], [2.2, 8.3, 30.76], [-5.71, 9.15, 40.65], [1.04, 2.25, 38.71], [-5.71, 9.15, 36.72], [1.03, 2.24, 34.72], [-5.72, 9.15, 32.74], [1.02, 2.09, 30.32], [-3.54, 7.5, 40.65], [-5.47, 7.22, 38.71], [-3.54, 7.5, 36.72], [-5.47, 7.22, 34.73], [-3.53, 7.48, 32.78], [-5.39, 7.29, 30.73], [-1.37, 5.84, 40.65], [-3.3, 5.56, 38.71], [-1.37, 5.84, 36.72], [-3.3, 5.55, 34.73], [-1.4, 5.81, 32.68], [-3.22, 5.54, 30.55], [0.8, 4.18, 40.65], [-1.13, 3.91, 38.71], [0.8, 4.18, 36.72], [-1.14, 3.9, 34.71], [0.75, 4.12, 32.69], [-1.04, 3.88, 30.39]], "largest_force_eV_per_A": 0.011}, "notes_on_the_results": {"warnings": ["The joined cell has rearranged, moving an atom of Si in CdSiAs₂ by 1.4 Å, and another search could end elsewhere.", "The crystals have begun to react or mix, and the values include that. These atoms have lost at least half of their shortest bonds to their own crystal, and are bonded to the other: 2 As of CdSiAs₂ (from Cd to Pt)."]}, "run_times": ["structure search with the learned potential PET-MAD and D3 (160 atoms): 352 s on 16 vCPUs (Intel Xeon).", "r²SCAN+rVV10 potentials and edges of a bulk crystal in our DFT code (8 atoms): 9 s on 16 vCPUs (Intel Xeon).", "HSE06 band edges of a bulk crystal in our DFT code (8 atoms): 12 s on 16 vCPUs (AMD EPYC).", "r²SCAN+rVV10 relaxation of a slab in our DFT code, 3 runs (72 to 160 atoms): 55 to 660 s each on 16 vCPUs (AMD EPYC).", "r²SCAN+rVV10 single point of a slab in our DFT code (160 atoms): 251 s on 60 vCPUs (AMD EPYC).", "r²SCAN+rVV10 single point of a slab in our DFT code, 2 runs (72 to 88 atoms): 119 to 135 s each on 16 vCPUs (AMD EPYC, Intel Xeon)."]}